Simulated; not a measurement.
{"material": "P-4m2 AlGaAs₂(100) [zincblende (110)] on Immm RbO(001)", "family": "junctions of semiconductors and insulators", "design": {"substrate": "RbO", "film": "AlGaAs2", "fit": 1}, "method": "One abrupt interface between two stoichiometric slabs in vacuum, at 0 K, with the film strained to the substrate. Indices are on the axes of each space group's standard setting. Each crystal was relaxed beforehand in r²SCAN+rVV10 in VASP. The learned potential PET-MAD ranked its faces and endings, and with D3 chose the arrangement, and but for magnetic metals and some other magnets set the film's thinning and inner displacements and each slab's far face, which DFT holds as they are. r²SCAN+rVV10 in our DFT code (PAW, 480 eV, dipole correction) relaxed up to 6 Å on each side of the interface, and the same atoms of each slab alone, for up to three pairs of endings. The values are those of the pair with the highest work of separation less the cost of its two cuts, which is the potential's less what the bare slabs gain in DFT. Band edges are those of the unstrained bulk crystals in HSE06, plus any spin–orbit shift from r²SCAN in VASP, lined up by the atoms' potentials in each slab's middle, and followed to the interface along any field there.", "check_against_measurements": {"summary": "The valence offsets were compared with published measurements on 103 pairs, whatever face was measured, and the conduction offsets on 40, many of them derived from measured gaps. They were 0.91 and 0.93 eV off (root mean square). Half of the valence offsets were within 0.38 eV, but 19 missed by over 1 eV, and the worst by 3.9 eV. Sorted afterwards, those with a face that is said to be made neutral by a partly filled plane, or with a warning of a field, did no better than predicting no change, and those with a gap of over 6 eV were about 1.2 eV off. The work and the dipole are unchecked. About a fifth of the library was added after this comparison: most of its magnets, ordered alloys and semimetals, every crystal of over 24 atoms, and those with Pr, Nd or a noble gas.", "properties": {"valence offset": {"bar": "missed, with a mean error in a change of 0.92 eV, against a bar of 0.35 and 1.76 for predicting no change", "least_change_taken_as_resolved": "0.95 eV"}, "conduction offset": {"bar": "missed, with a mean error in a change of 0.70 eV, against a bar of 0.35 and 1.42 for predicting no change", "least_change_taken_as_resolved": "0.95 eV"}}}, "known_limit": "Our DFT code often warns that a k-mesh, which is shifted off Γ, lacks the crystal's symmetry. For 107 bulk crystals with that warning, the HSE06 gaps were within 0.1 eV of VASP's. Its effect on the slabs is untested.", "warnings": ["Under this face, AlGaAs₂'s ordered cell has planes with unlike shares of Ga and Al, where a random alloy's are alike. So its bare levels and the values belong to this ordering and ending, and needn't be the alloy's.", "AlGaAs₂ is a small ordered cell, which stands for a crystal whose mixed atoms are usually disordered. Its gap and band edges may differ from a random one's by a few tenths of an eV.", "Nothing tests how far the two crystals would react in time, or whether this interface could be grown. Other faces, endings or oxygen contents can give very different values."], "caution": "Some of these results are doubtful; see the notes after them.", "substrate": {"formula": "RbO", "space_group": "Immm", "lattice_lengths_A": [4.14, 5.951, 7.025], "face": "(001)", "cells_in_the_ending": 1, "outer_planes_before_relaxing": "Rb, O₂ at 1.7 Å (the cut goes through a plane of Rb₂, and leaves it partly filled, with Rb)", "on_the_relaxed_bare_face": "each element's outermost atom lies at a depth of 0.0 Å for Rb and 1.5 Å for O", "hse06_gap_eV": 3.5, "r2scan_rvv10_gap_without_spin_orbit_coupling_eV": 2.21, "spin_orbit_coupling_included": true, "bare_ionisation_energy_eV": 2.16, "bare_electron_affinity_eV": -1.34}, "film": {"formula": "AlGaAs2", "space_group": "P-4m2", "lattice_lengths_A": [3.996, 3.996, 5.672], "face": "(100)", "cells_in_the_ending": 1, "outer_planes_before_relaxing": "GaAs, AlAs at 2.0 Å", "on_the_relaxed_bare_face": "each element's outermost atom lies at a depth of 0.0 Å for As, 0.7 Å for Ga and 2.0 Å for Al", "note": "The lattice lengths are the unstrained crystal's, and the bare levels the strained film's.", "hse06_gap_eV": 1.75, "r2scan_rvv10_gap_without_spin_orbit_coupling_eV": 1.46, "spin_orbit_coupling_included": true, "bare_ionisation_energy_eV": 5.68, "bare_electron_affinity_eV": 3.93}, "fit": "1 cell of AlGaAs₂(100) on 1 of RbO(001), with [010] along [100], in 24.6 Å² and 48 atoms; the film is strained by +4.9% and +3.6% in the plane and −2.1% along its normal", "values": {"valence_offset_eV": -0.52, "conduction_offset_eV": -2.27, "work_of_separation_J_per_m2": 0.41, "shortest_distance_across_A": 3.55, "interface_dipole_eV": 3.01, "alignment": "staggered (type II), with the lower conduction edge in AlGaAs₂ and the higher valence edge in RbO"}, "standard_errors": {"interface_dipole_eV": 0.06, "shortest_distance_across_A": 0.02}, "definitions": {"valence_offset_eV": "The film's valence edge less the substrate's.", "conduction_offset_eV": "The film's conduction edge less the substrate's.", "work_of_separation_J_per_m2": "The energy to part the interface into two relaxed slabs, with the film still strained.", "shortest_distance_across_A": "The shortest distance between an atom of the substrate and one of the film.", "interface_dipole_eV": "How far joining raises the film's levels against the substrate's, from where a common vacuum level puts them.", "standard_errors": "Rough allowances for tied endings, a field in a slab, charge in r²SCAN's bands or a semimetal's gap on the k-mesh. They aren't statistical, and leave out the method's own error."}, "search": ["the learned potential PET-MAD, with D3's dispersion, relaxed 32 placings of 2 pairs of endings, and has a work of separation of 0.61 J/m² for this one", "RbO ends, before relaxing and in one cell of its face, in Rb, O₂ at 1.7 Å (the cut goes through a plane of Rb₂, and leaves it partly filled, with Rb)", "AlGaAs₂ ends, before relaxing and in one cell of its face, in GaAs, AlAs at 2.0 Å", "AlGaAs₂'s indices are on its ordered cell's axes, and its (100) is the (110) face of its parent zincblende"], "other_endings": ["in the same DFT with AlGaAs₂ ending in AlAs, GaAs at 2.0 Å, which ranks 0.01 J/m² behind: valence offset −0.52 eV, conduction offset −2.27 eV, dipole +2.89 eV and work of separation 0.40 J/m², with a bare ionisation energy of 5.57 eV for AlGaAs₂ and As–Rb nearest across (its joined cell's furthest atom, of Al, moved 0.75 Å; less sure, for next to no gap in the joined cell and states deep in a bare slab's gap)", "another pair of endings ties with the first, in this ranking or in the potential's alone, so its values could have come first"], "bonding": "shortest distance across 3.55 Å (As–Rb, the film's atom first); contacts within 1.17 times their covalent radii and 0.7 Å of both atoms' shortest: As–Rb 8.1 per nm² at 3.55–3.67 Å, Ga–Rb 4.1 per nm² at 3.99 Å", "structure": {"cell_A": [[4.14, 0.0, 0.0], [0.0, 5.951, 0.0], [0.0, 0.0, 57.6]], "symbols": "Rb O O Rb Rb O O Rb Rb O O Rb Rb O O Rb Rb O O Rb Rb O O Rb Al As Ga As Al As Ga As Al As Ga As Al As Ga As Al As Ga As Al As Ga As", "substrate_atoms": 24, "positions_from_the_learned_potential_A": [[4.13, 5.94, 6.59], [2.06, 5.19, 8.17], [2.06, 0.75, 8.17], [4.13, 0.0, 9.9], [2.07, 2.97, 9.79], [4.14, 2.22, 11.6], [4.14, 3.72, 11.6], [2.07, 2.98, 13.31], [4.14, 0.0, 13.37], [2.07, 5.19, 15.1], [2.07, 0.76, 15.1], [4.14, 0.0, 16.82], [2.07, 2.98, 16.88], [4.14, 2.22, 18.61], [4.14, 3.73, 18.61], [2.07, 2.98, 20.33], [4.14, 0.0, 20.4], [2.06, 5.2, 22.07], [2.07, 0.74, 22.07], [4.14, 5.94, 23.96], [2.05, 2.98, 23.79], [4.12, 2.22, 25.44], [4.13, 3.7, 25.5], [2.06, 2.89, 27.16], [2.03, 1.81, 50.38], [4.1, 2.98, 51.01], [4.1, 4.36, 48.96], [2.03, 5.81, 48.9], [2.03, 1.41, 46.93], [4.1, 2.87, 46.95], [4.09, 4.37, 44.98], [2.03, 5.84, 44.98], [2.03, 1.4, 43.03], [4.1, 2.84, 43.03], [4.09, 4.37, 41.07], [2.03, 5.84, 41.07], [2.03, 1.4, 39.12], [4.1, 2.84, 39.12], [4.09, 4.37, 37.16], [2.03, 5.84, 37.16], [2.03, 1.4, 35.21], [4.1, 2.84, 35.21], [4.11, 4.37, 33.28], [2.04, 5.84, 33.24], [2.04, 1.37, 31.26], [4.11, 2.81, 31.28], [4.11, 4.78, 29.9], [2.04, 5.91, 29.2]], "relaxed_positions_A": [[4.13, 5.94, 6.59], [2.06, 5.19, 8.17], [2.06, 0.75, 8.17], [4.13, 0.0, 9.9], [2.07, 2.97, 9.79], [4.14, 2.22, 11.6], [4.14, 3.72, 11.6], [2.07, 2.98, 13.31], [4.14, 0.0, 13.37], [2.07, 5.19, 15.1], [2.07, 0.76, 15.1], [4.14, 0.0, 16.82], [2.07, 2.98, 16.88], [4.14, 2.22, 18.61], [4.14, 3.73, 18.61], [2.07, 2.98, 20.33], [4.14, 0.0, 20.4], [2.07, 5.21, 22.1], [2.07, 0.74, 22.1], [4.14, 5.94, 23.97], [2.06, 2.98, 23.77], [4.13, 2.23, 25.44], [4.13, 3.69, 25.49], [2.06, 2.88, 27.13], [2.04, 1.78, 50.38], [4.11, 2.95, 51.01], [4.11, 4.33, 48.96], [2.04, 5.79, 48.9], [2.04, 1.38, 46.93], [4.11, 2.84, 46.95], [4.1, 4.34, 44.98], [2.04, 5.81, 44.98], [2.03, 1.37, 43.03], [4.11, 2.81, 43.03], [4.1, 4.34, 41.07], [2.04, 5.81, 41.07], [2.03, 1.37, 39.12], [4.11, 2.81, 39.12], [4.1, 4.34, 37.16], [2.04, 5.81, 37.16], [2.03, 1.37, 35.21], [4.11, 2.81, 35.21], [4.11, 4.36, 33.27], [2.04, 5.82, 33.23], [2.04, 1.36, 31.24], [4.11, 2.81, 31.28], [4.11, 4.84, 29.93], [2.04, 5.92, 29.18]], "largest_force_eV_per_A": 0.025}, "notes_on_the_results": {"warnings": ["Alone, the slab of RbO has states deep in its gap, as a face that isn't fully reconstructed does. Its bare levels, the dipole and the work may therefore be far from a real surface's, and so may the line-up where the crystals hardly bond.", "The joined cell has next to no gap in r²SCAN, so the offsets depend on how the states there are filled."]}, "run_times": ["structure search with the learned potential PET-MAD and D3 (48 atoms): 133 s on 16 vCPUs (AMD EPYC).", "r²SCAN+rVV10 potentials and edges of a bulk crystal in our DFT code, 2 runs (4 atoms): 5 to 7 s each on 16 vCPUs (AMD EPYC, Intel Xeon).", "HSE06 band edges of a bulk crystal in our DFT code, 2 runs (4 atoms): 6 to 9 s each on 16 vCPUs (AMD EPYC).", "r²SCAN+rVV10 relaxation of a slab in our DFT code, 3 runs (24 to 48 atoms): 323 to 1,217 s each on 16 vCPUs (Intel Xeon).", "r²SCAN+rVV10 single point of a slab in our DFT code, 3 runs (24 to 48 atoms): 33 to 371 s each on 16 vCPUs (AMD EPYC, Intel Xeon).", "r²SCAN+rVV10 relaxation of a slab in our DFT code, 2 runs (24 atoms): 51 to 55 s each on 16 vCPUs (Intel Xeon).", "r²SCAN+rVV10 single point of a slab in our DFT code, 2 runs (24 atoms): 35 to 38 s each on 16 vCPUs (Intel Xeon)."]}